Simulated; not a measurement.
{"film": "amorphous In–Ga–Zn oxide (In:Ga:Zn = 5:1:6)", "defect": "one F in place of an O", "series": "F atoms in place of O in amorphous In–Ga–Zn oxide (In:Ga:Zn = 5:1:6), from site to site", "method": "Plane-wave PAW DFT in our DFT code, at the one k-point (¼, ¼, ¼) and at the film's own fixed lattice. r²SCAN found the structures, with the middle of a smooth cutoff at 330 eV in the searches and then at 540 eV. HSE06, DD-PBE0 and HISS are single points at those structures, at 510 eV. DD-PBE0 has 1/ε∞ = 0.256 of exact exchange, by the film's calculated ε∞, and HISS is a double range-separated hybrid. An even number of electrons was relaxed without spin, and then tested for a lower magnetic state in r²SCAN, but not in the hybrids. \"HSE06, relaxed\" is no single point, but has each structure converged again in HSE06. At each charge DFT relaxed starting structures about the site. Where a first round of those gave a form of the wanted sort, with an even number of electrons, a learned potential proposed more. The lowest form of that sort was taken, which needn't be the lowest in the cell. Where hops were searched, it then settled, step by step, into any lower minimum that it reaches with its charge kept, either over less than 0.2 eV or, if that minimum is no hop away, by a way no higher than its lowest hop. The film wasn't annealed about it. At +1 it's the ion F⁻ at the chosen O's site, or within 2.5 Å of it. At −1, r²SCAN searched for a form that traps two further electrons on metals, of which one lies within 4.2 Å of that site or of the ion. Where there is none, or the level (+1/−1) lies over the conduction edge, it's a shallow donor as far as this search shows, and any such trap is at most metastable. Its starts had the ion at or beside its site, so that form and level are for an ion that has had no time to diffuse away. Parting into a neutral vacancy and a distant ion is often lower, and is estimated apart, where both were calculated. That adds the vacancy's formation energy to that of the added ion that is its cell's lowest in r²SCAN, with no interaction or barrier. Charge 0 wasn't searched, since all three traps of one electron that we tested gave it to the band in a larger cell. A hop moves the defect by over 1.5 Å, or changes which anions are bonded to each other. It keeps its charge all the way, and in r²SCAN has a barrier back of at least 0.15 eV. Ways on which the charge leaves for a band weren't aimed at, and don't count. A move of under 2.5 Å counts only if the ion both loses a metal and gains one. Changing places with an O was hardly searched. A hop may only cross the void that it's in, and leaving that can take several times as much, so the lowest doesn't show how mobile it is. Its hops were aimed at places between the film's atoms. Most leave its own site vacant, though an O may move in. Those by way of a second vacancy, which may be far lower, weren't searched. A hop's barrier is r²SCAN's highest saddle over the start, with no zero-point energy or correction for images. Where it has several, those within 0.1 eV of that one were tested too, and some lower ones, as where its prefactor is large. Its rate adds the waiting time over any of them that lengthens the wait by a quarter or more in some method. An untested one may still be the slowest. A rate is along that one way, and counts no time in any minimum but the start. A hop's end may fall further. A single hop may be undone, so these aren't the activation energies of diffusion. Climbing-image nudged elastic bands (NEBs) ran towards the likeliest neighbouring minima. A saddle was sought at each hump, and any that converged was relaxed down both sides, until saddles, or NEBs with no hump, joined the two ends, or a few rounds had run. The lowest hops found are given, with each sort of end in turn. Rates are from harmonic transition-state theory with quantum modes and no thermal expansion, times Skodje and Truhlar's tunnelling factor for a parabolic barrier. A prefactor is one saddle's rate divided by exp(−barrier/kT), so it includes the zero-point energy, which the barrier leaves out. Every method's rate has r²SCAN's prefactor, in which any other mode within 15 cm⁻¹ of zero counts as 15. The modes are the whole cell's, at the lower cutoff. Structures and charges are r²SCAN's. A way that was still unjoined after a few rounds of NEBs was dropped, unless those put it under every joined hop, in which case more were run. In, Ga and Zn count as bonded to O, F or N within 2.65, 2.35 and 2.5 Å, and to Cl within 0.35 more. Two anions are bonded within 2.1 Å, or 2.3 with Cl. A metal's count of O leaves out an added O₂. Its bond to O is broken or made if it passes that length by 0.15 Å on both sides.", "film's_making": "The film is modelled by 7 cubic, periodic and stoichiometric cells of 162 atoms, with no surface and no hydrogen of their own. A learned potential cooled each from a melt, at 10 K/ps from 1,900 to 700 K, at no pressure. 1 more of this film's cells was dropped for beginning to crystallise. r²SCAN relaxed the cells to zero pressure, though a cube keeps a shear stress of about 1 GPa, and aged them: it put a vacancy (neutral, and +2) or a proton at each O, or a hydride beside each metal atom, relaxed, undid that and relaxed again, and kept any form that was over 0.04 eV lower with no O–O or metal–metal bond. A wider search can still find lower ones. A sputtered or ALD film isn't made so, and its structure may differ.", "known_errors": "At 14 sites of seven such defects in two compositions, r²SCAN's search was repeated with about twice the starts and paths. Two, of F and Cl in an O's place, found lower starts and hadn't ended. Of the others' 14 lowest barriers, eight stayed within 0.05 eV, and six fell, by 3 to 23%, so a lower hop is often missed. Converged again in cells four times as large, in r²SCAN at the lower cutoff, 13 barriers moved by 0.06 eV (root mean square; 4% of their mean), and one of them by about 20%. Another, which moves 26 atoms, didn't converge there. At the same structures, 94 r²SCAN barriers, none of them O₂'s, differed in VASP by 0.05 eV (root mean square; 4% of their mean), and the oxide ion's by 9%. Against the RPA at the same structures, 131 barriers of F, Cl, N₂ and the oxide ion differed by 8% in r²SCAN, 4% in HSE06, 5% in DD-PBE0 and 14% in HISS (root mean squares, over their mean of 1.3 eV). These defects' prefactors weren't tested, and nor was the harmonic approximation.", "lab_check": "We know of no measured barrier or rate that is surely this defect's, so these values are unchecked.", "cell": {"atoms": "In30 Ga6 Zn36 O90", "side_Å": 12.76, "film's_density_g/cm³": 6.14}, "site": "cell 2, site 145 (In3), an O that was chosen at random, apart from its cell's others", "charges": [{"charge": "+1", "start": {"it_is": "a fluoride ion", "its_anions": [{"atom": "F", "its_metals_(and_how_many_O_each_has)": "In at 2.17 Å (5 O), In at 2.28 Å (5 O), In at 2.38 Å (4 O)", "Bader_charge_e": -0.81}]}, "search": "36 relaxations at neighbouring places, 21 NEBs and 22 saddles, some of which may be the same", "hops": [{"hop": "F moves to another place", "its_move_Å": 1.82, "its_metals": {"kept": "In", "lost": "In2", "gained": "In2Zn"}, "from_its_site_at_the_start_and_the_end_Å": [0.3, 1.6], "an_O_ends_within_1_Å_of_where_it_was": false, "saddles_on_the_way": 2, "film's_change": {"furthest_move": "F by 1.82 Å", "move_over_0.5_Å": "1 F, 1 Zn and 5 O", "bonds_broken": "1 In–O and 4 Zn–O", "bonds_made": "2 In–O and 3 Zn–O"}, "saddle": {"its_unstable_mode_moves_most": "Zn", "its_anions": [{"atom": "F", "its_metals_(and_how_many_O_each_has)": "Zn at 2.22 Å (3 O), In at 2.38 Å (5 O), In at 2.42 Å (5 O), In at 2.54 Å (5 O)", "Bader_charge_e": -0.81}], "moving_O's_metals": "In at 2.05 Å (5 O), In at 2.12 Å (5 O), In at 2.26 Å (6 O)", "atoms_within_3.5_Å_of_the_moving_O_xyz": "O 0.00 0.00 0.00; In -1.81 -0.69 0.66; In 2.11 -0.14 -0.02; In -0.40 2.14 0.58; O 1.62 2.02 -0.38; O -2.32 1.39 0.00; F 1.28 -0.32 2.37; O 0.94 0.22 -2.89; Ga 1.04 1.88 -2.18; Zn -0.67 -0.59 -2.98; O -1.25 -2.14 2.17; O -0.60 2.68 -1.89; Ga -2.26 1.83 -1.78; O 2.59 -2.23 0.06", "imaginary_wavenumber_cm⁻¹": 55}, "end": {"it_is": "a fluoride ion", "its_anions": [{"atom": "F", "its_metals_(and_how_many_O_each_has)": "Zn at 2.13 Å (3 O), In at 2.39 Å (5 O), In at 2.43 Å (5 O), In at 2.62 Å (5 O)", "Bader_charge_e": -0.81}]}, "end_over_the_start_eV": {"r²SCAN": 0.84, "HSE06": 0.95, "DD-PBE0": 0.96, "HISS": 1.08, "HSE06, relaxed": 0.95}, "barrier_eV": {"r²SCAN": 1.0, "HSE06": 1.14, "DD-PBE0": 1.15, "HISS": 1.3, "HSE06, relaxed": 1.12}, "barrier's_range_across_methods": {"eV": 0.3, "percent_of_their_mean": 27}, "zero-point_change_eV": -0.05, "rates": {"100 °C": {"prefactor_THz": 230.0, "log10_of_the_rate_per_second": {"r²SCAN": 0.9, "HSE06": -1.0, "DD-PBE0": -1.1, "HISS": -3.2, "HSE06, relaxed": -0.8}, "range_in_decades": 4.1}, "250 °C": {"prefactor_THz": 210.0, "log10_of_the_rate_per_second": {"r²SCAN": 4.7, "HSE06": 3.3, "DD-PBE0": 3.3, "HISS": 1.8, "HSE06, relaxed": 3.5}, "range_in_decades": 2.9}, "400 °C": {"prefactor_THz": 200.0, "log10_of_the_rate_per_second": {"r²SCAN": 6.8, "HSE06": 5.8, "DD-PBE0": 5.7, "HISS": 4.6, "HSE06, relaxed": 5.9}, "range_in_decades": 2.3}}}], "barriers_of_the_other_hops_that_were_found,_in_r²SCAN_at_the_lower_cutoff_eV": [1.81, 2.28, 2.28, 2.63, 2.8], "notes": ["While its hops were searched, it settled 0.05 eV under the first search's lowest form, in r²SCAN, and they start from there."]}], "note_on_the_runs": "A run of rough relaxations has up to four, with the time of all and the steps of the longest.", "run_times": ["rough r²SCAN relaxations of a search, in our DFT code, 10 runs (162 atoms): 371 to 2,174 s each on 4 vCPUs (AMD EPYC, Intel Xeon).", "rough r²SCAN bands, with their saddles and descents, in our DFT code, 21 runs (162 atoms): 355 to 4,725 s each on 4 vCPUs (AMD EPYC, Intel Xeon).", "r²SCAN saddle search and single point, in our DFT code (162 atoms): 207 s on 8 vCPUs (AMD EPYC).", "single points in HSE06, DD-PBE0, HISS, with the search for lower states, in our DFT code, 2 runs (162 atoms): 48 to 62 s each on one H100.", "HSE06 saddle search and single point, in our DFT code (162 atoms): 34 s on one H100.", "r²SCAN relaxation and single point, in our DFT code (162 atoms): 265 s on 8 vCPUs (Intel Xeon).", "HSE06 relaxation and single point, in our DFT code (162 atoms): 25 s on one H100.", "the whole cell's rough r²SCAN force constants, by finite differences, in our DFT code, 2 runs (162 atoms): 188 to 231 s each on one H100."]}